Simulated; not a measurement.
{"property": "nucleation of a metal on a surface: a small cluster, flat against heaped", "metal": "Au", "atoms": 6, "substrate": "hydroxylated α-Al₂O₃(0001), with 15.3 bridging OH per nm²", "series": ["Au clusters on hydroxylated α-Al₂O₃(0001), with 15.3 bridging OH per nm², by the number of atoms", "Clusters of 6 atoms on hydroxylated α-Al₂O₃(0001), with 15.3 bridging OH per nm², by the metal", "Clusters of 6 Au atoms, by the substrate"], "slab": "The slab was cut from the bulk crystal, with 4 Al–O₃–Al layers, of which the lowest is held. Each outer Al was replaced by three H. Its back is bare and relaxed. Its cell has 154 atoms.", "method": "Plane-wave PAW DFT, with a dipole correction, a 2×2 k-mesh and 0.03 eV of Gaussian smearing, from which the energies are extrapolated to none. r²SCAN+rVV10 (cutoff 570 eV) chose the structures. PBEsol (510 eV) and rev-vdW-DF2 (510 eV) relaxed those again wherever they give a value, with no wider search. All are on r²SCAN+rVV10's lattice. HSE06+D3(BJ) (510 eV) gives single points on r²SCAN+rVV10's structures. In the DFT code each final energy had a search for lower electronic states with collinear spins, which doesn't try every magnetic order. There is no spin–orbit, zero-point or thermal term, and no vibrations were calculated. The free atom is in each method's lowest state, which needn't be the real atom's.", "search": "The learned potentials PET-MAD-S v1.6.0 and PET-OMat-S v1.0.0 (with D3) and a third one relaxed 590 random, grown and altered starts, and any that split or came within 4.3 Å of its periodic image was dropped. r²SCAN+rVV10 at 450 eV on a 1×1 k-mesh shifted off Γ began to relax 23 of their low structures, and went on with 8, of which 3 had the full settings. A potential also chose some of the relaxations' steps, but every structure here ends on DFT's own forces (at most 0.06 eV/Å, or 0.08 in the other relaxed methods).", "definitions": "A cluster is heaped if an atom sits on top of others, or stands over 1.2 Å above one and clearly further from the slab, so an upright one counts. Any other is called flat, and can be tilted, puckered or even three-dimensional. Either may be a saddle. One under which a bond of the slab has parted counts apart, as reacted. Reactions, alloying and defects weren't searched for. But for their difference, the energies are of the lower of flat and heaped, and a positive binding is a gain.", "known_errors": "This method missed our own marks against measurements. In r²SCAN+rVV10, dimers' binding on metals had a median error of 47% (0.09 eV; always guessing the measured median gives 34%), too strong in 6 of 14, with the right sign in 10 of 11 changes over 0.1 eV. Lone atoms' binding, nearly all on metals, had a median error of 26% (0.53 eV; always guessing the measured median gives 15%), too strong in 21 of 26, with the right sign in 48 of 62 changes over 0.1 eV. Whether the flat cluster of six is the lower gave the observed wetting in 50 of 59 pairs, and wrongly said 'wets' in 9 and 'does not wet' in 0, while guessing that metals alone are wetted gets 50. No nitride, silica or passivated face was among these. A search of twice the effort from another seed, on 25 random pairs of this sort, ended over 0.1 eV lower for 8 of 129 structures and as much higher for 1 (by at most 1.2 eV, or 11% of that one's binding against free atoms). It found 6 forms that the first hadn't, and missed 3. With a denser mesh (and a metal one layer thicker) or a wider sheet, the binding per atom of 12 clusters of four against free atoms moved by at most 0.09 eV (2%). Heaped less flat moved by at most 0.11 eV (10% of its mean size), but for one case whose new search missed the lowest heap, by 2.0 eV.", "doubts": ["Some of these results are doubtful; see the notes after them."], "note": "Its flat form's atoms differ in height by 1.1 Å, so that form isn't a level layer.", "energies_eV": {"heaped less flat, for the whole cluster (positive if flat is lower)": {"r²SCAN+rVV10": 0.03, "PBEsol": -0.2, "rev-vdW-DF2": 0.03, "HSE06+D3(BJ)": 0.25}, "binding per atom, against lone adatoms": {"r²SCAN+rVV10": 1.42, "PBEsol": 1.57, "rev-vdW-DF2": 1.39, "HSE06+D3(BJ)": 1.42}, "binding of the last atom, against a lone adatom": {"r²SCAN+rVV10": 2.24, "PBEsol": 2.36, "rev-vdW-DF2": 2.13}, "energy per atom over the bulk metal": {"r²SCAN+rVV10": 1.37, "PBEsol": 1.31, "rev-vdW-DF2": 1.17}, "binding per atom, against free atoms": {"r²SCAN+rVV10": 2.45, "PBEsol": 2.42, "rev-vdW-DF2": 2.2, "HSE06+D3(BJ)": 2.2}, "binding against two clusters, of 4 and 2 atoms": {"r²SCAN+rVV10": 1.18, "PBEsol": 1.18, "rev-vdW-DF2": 0.93, "HSE06+D3(BJ)": 1.24}, "binding against two clusters, of 3 and 3 atoms": {"r²SCAN+rVV10": 2.66, "PBEsol": 2.79, "rev-vdW-DF2": 2.46}}, "agreement_on_the_sign": {"heaped less flat, for the whole cluster (positive if flat is lower)": "the methods disagree", "binding per atom, against lone adatoms": "all 4 methods agree"}, "structures_in_r²SCAN+rVV10": {"surface_cell_ang": [[12.58, 0.0], [-6.29, 10.89]], "flat": {"shape": "three-dimensional", "raised_atoms": 0, "distances_between_neighbours_ang": [2.6, 2.61, 2.62, 2.62, 2.62, 2.63, 2.69, 2.77, 2.78], "each_atom's_nearest_in_the_slab_ang": ["O 2.90, H 3.07, H 3.10, H 3.15, H 3.20", "H 2.52", "H 2.44", "H 2.42", "O 2.23, H 2.39", "H 2.50"], "heights_over_the_clean_slab's_highest_atom_but_H_ang": [2.84, 3.22, 3.21, 3.21, 2.11, 3.26], "largest_move_of_a_slab_atom_but_H_ang": 0.09, "bader_charge_e": -0.08, "atoms'_Hirshfeld_moments_muB": [0.0, 0.0, 0.0, 0.0, 0.0, 0.0], "moment_of_the_cell_muB": 0.0, "highest_filled_and_lowest_empty_level_on_the_mesh_from_the_vacuum_eV": [-5.78, -3.66], "binding_within_the_cluster_lifted_off_and_frozen_eV": 12.61, "binding_of_that_frozen_cluster_to_the_slab_eV": 2.07, "distance_to_its_periodic_image_ang": 7.7, "atoms_from_its_middle_ang": ["Au -1.11 -1.08 -0.13", "Au -0.33 1.55 0.25", "Au -2.85 0.83 0.24", "Au 0.74 -2.87 0.23", "Au 2.02 1.94 -0.87", "Au 1.54 -0.37 0.28"], "nearest_slab_atoms_ang": ["O 2.59 2.59 -2.92", "H 0.03 2.34 -2.12", "H 1.03 -2.36 -2.12", "H -2.43 1.27 -2.12", "H 2.06 -0.37 -2.16", "H 3.35 3.21 -2.93", "H -3.43 -0.71 -2.11", "H 1.14 4.37 -2.11", "O -1.07 -0.53 -2.98", "O 1.79 -0.07 -3.04", "O -0.03 2.15 -3.07", "H -1.42 -3.42 -2.14", "H -0.31 0.09 -2.94", "H 4.66 0.73 -2.12", "Al 2.94 1.03 -3.90", "O 0.88 -2.53 -3.06", "O -2.71 1.49 -3.02"]}, "heaped": {"shape": "three-dimensional", "raised_atoms": 3, "distances_between_neighbours_ang": [2.59, 2.59, 2.6, 2.6, 2.61, 2.63, 2.67, 2.7, 2.98], "each_atom's_nearest_in_the_slab_ang": ["H 2.52, H 2.55", "H 3.74", "H 5.56", "H 3.93", "O 2.26, H 2.52", "O 2.32, H 2.45"], "heights_over_the_clean_slab's_highest_atom_but_H_ang": [3.0, 4.45, 6.18, 4.43, 2.21, 2.24], "largest_move_of_a_slab_atom_but_H_ang": 0.07, "bader_charge_e": -0.17, "atoms'_Hirshfeld_moments_muB": [0.0, 0.0, 0.0, 0.0, 0.0, 0.0], "moment_of_the_cell_muB": 0.0, "highest_filled_and_lowest_empty_level_on_the_mesh_from_the_vacuum_eV": [-5.69, -3.96], "binding_within_the_cluster_lifted_off_and_frozen_eV": 12.49, "binding_of_that_frozen_cluster_to_the_slab_eV": 2.15, "distance_to_its_periodic_image_ang": 8.3, "atoms_from_its_middle_ang": ["Au 1.29 0.20 -0.75", "Au -0.20 -1.54 0.69", "Au -1.62 -0.23 2.43", "Au -0.61 1.41 0.68", "Au 0.20 2.45 -1.54", "Au 0.95 -2.28 -1.51"], "nearest_slab_atoms_ang": ["O 0.52 2.70 -3.77", "O 1.41 -2.02 -3.77", "H -1.07 -2.14 -2.89", "H -1.93 2.40 -2.89", "H 0.00 -0.17 -2.89", "H 2.53 0.79 -2.89", "H 1.28 3.33 -3.81", "H -0.91 4.47 -2.90", "H 2.17 -1.40 -3.77", "H 1.05 -4.97 -2.94", "O -1.18 -2.43 -3.81", "O -2.07 2.23 -3.82", "H 3.48 -3.79 -2.90", "O 0.65 -4.65 -3.76", "O 2.41 0.66 -3.84", "O -0.26 0.02 -3.80"]}}, "states_in_HSE06+D3(BJ)": {"flat": {"moment_of_the_cell_muB": 0.0, "highest_filled_and_lowest_empty_level_on_the_mesh_from_the_vacuum_eV": [-6.03, -3.28]}, "heaped": {"moment_of_the_cell_muB": 0.0, "highest_filled_and_lowest_empty_level_on_the_mesh_from_the_vacuum_eV": [-6.03, -3.58]}, "clean slab": {"band_edges_from_the_vacuum_on_a_3x3_mesh_through_Gamma_eV": [-6.32, -0.63]}, "D3's_part_of_heaped_less_flat_which_can_jump_with_coordination_eV": 0.41}, "lone_adatom": {"binding_against_the_free_atom_eV": {"r²SCAN+rVV10": 1.02, "PBEsol": 0.85, "rev-vdW-DF2": 0.82, "HSE06+D3(BJ)": 0.78}, "in_r²SCAN+rVV10": {"each_atom's_nearest_in_the_slab_ang": ["O 2.23, H 2.52, H 2.55"], "heights_over_the_clean_slab's_highest_atom_but_H_ang": [2.18], "largest_move_of_a_slab_atom_but_H_ang": 0.08, "bader_charge_e": -0.14, "atoms'_Hirshfeld_moments_muB": [0.8], "moment_of_the_cell_muB": 1.0, "highest_filled_and_lowest_empty_level_on_the_mesh_from_the_vacuum_eV": [-5.05, -3.47]}}, "free_atom's_unpaired_electrons": {"r²SCAN+rVV10": 1.0, "PBEsol": 1.0, "rev-vdW-DF2": 1.0, "HSE06+D3(BJ)": 1.0}, "bulk_metal_cohesive_energy_eV": {"r²SCAN+rVV10": 3.82, "PBEsol": 3.73, "rev-vdW-DF2": 3.37}, "clean_slab_in_r²SCAN+rVV10": {"band_edges_from_the_vacuum_on_a_3x3_mesh_through_Gamma_eV": [-5.57, -0.57]}, "other_runs": "Those of the lone adatom, the clean slab and the other references are in this pair's record of two atoms, and each smaller cluster's in its own.", "notes_on_the_results": {"doubts": ["With 5 and 6 Au a learned potential gave a lower structure that came too near its periodic image, such as an endless chain, so a larger cell may hold a lower and longer shape."]}, "run_times": ["relaxations with a learned potential, and not DFT, 5 runs (160 atoms): 1 to 22 s each on one shared H100.", "search for a cluster's structures on the learned potential PET-MAD-S v1.6.0 (160 atoms): 1,148 s on 8 vCPUs (Intel Xeon).", "search for a cluster's structures on the learned potential PET-OMat-S v1.0.0 (160 atoms): 1,651 s on 8 vCPUs (Intel Xeon).", "r²SCAN+rVV10 points of a first look at a cluster, in the DFT code, 7 runs (160 atoms): 116 to 374 s each on 8 vCPUs (AMD EPYC, AMD EPYC 9755, Intel Xeon).", "r²SCAN+rVV10 points of a first look at a cluster (first steps chosen on PET-MAD-S v1.6.0, corrected to them), in the DFT code, 9 runs (160 atoms): 98 to 402 s each on 8 vCPUs (AMD EPYC, AMD EPYC 9755, Intel Xeon).", "r²SCAN+rVV10 points of a first look at a cluster (first steps chosen on PET-OMat-S v1.0.0, corrected to them), in the DFT code, 7 runs (160 atoms): 164 to 337 s each on 8 vCPUs (AMD EPYC 9755, Intel Xeon).", "r²SCAN+rVV10 points that relax a cluster (first steps chosen on PET-MAD-S v1.6.0, corrected to them), in the DFT code, 4 runs (160 atoms): 55 to 150 s each on 8 vCPUs (AMD EPYC, AMD EPYC 9755, Intel Xeon).", "r²SCAN+rVV10 points that relax a cluster, in the DFT code, 4 runs (160 atoms): 56 to 648 s each on 8 vCPUs (AMD EPYC 9755, Intel Xeon).", "r²SCAN+rVV10 points that relax a cluster, with the search for lower states (first steps chosen on PET-MAD-S v1.6.0, corrected to them), in the DFT code (160 atoms): 444 s on 16 vCPUs (Intel Xeon 6975P-C).", "r²SCAN+rVV10 points that relax a cluster, with the search for lower states, in the DFT code, 2 runs (160 atoms): 366 to 1,017 s each on 16 vCPUs (AMD EPYC, Intel Xeon).", "PBEsol points that relax a cluster, with the search for lower states (first steps chosen on PET-MAD-S v1.6.0, corrected to them), in the DFT code (160 atoms): 561 s on 16 vCPUs (Intel Xeon).", "rev-vdW-DF2 points that relax a cluster, with the search for lower states (first steps chosen on PET-MAD-S v1.6.0, corrected to them), in the DFT code (160 atoms): 249 s on 16 vCPUs (Intel Xeon).", "HSE06+D3(BJ) single point of a cluster on its slab, with the search for lower states, in the DFT code, 2 runs (160 atoms): 2,460 to 2,526 s each on 32 vCPUs (AMD EPYC 9755).", "r²SCAN+rVV10 single points of a cluster lifted off its slab, with the search for lower states, in the DFT code, 2 runs (6 atoms): 84 to 113 s each on 8 vCPUs (AMD EPYC 9755).", "PBEsol points that relax a cluster, with the search for lower states, in the DFT code (160 atoms): 284 s on 16 vCPUs (Intel Xeon 6975P-C).", "rev-vdW-DF2 points that relax a cluster, with the search for lower states, in the DFT code (160 atoms): 142 s on 16 vCPUs (AMD EPYC)."]}